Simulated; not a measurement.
{"series": "Thermal ALD on CoAl(110) from Co(tmeda)Cl2", "what_changes": "the co-reactant", "about": "These values are gathered from the members' own records, and the series may have further members that aren't given here. A pair of members is compared in the methods that have both. The methods disagree on it if two put it in opposite orders, each by more than any stated margin, and it's otherwise too close to tell if one is within that margin. Signs are counted likewise. A percentage is null where the mean size is within the margin. Agreement between methods doesn't show that they're right.", "quantities": [{"quantity": "the lowest temperature at which the film grows, limited or not, in K", "methods_and_checks": ["Our own mean-field simulations of thermal ALD on one face of the film, every 25 °C from 50 to 650 °C, with rate constants from plane-wave DFT: rev-vdW-DF2's structures and vibrations, and each functional's single points. The model has only the film's own surface and buries free carbon only where a quantity says so, so it can miss the decomposition that ends a real window. It assumes that by-products never return, so that an uphill cycle can run, that a dose of Si or B limits itself, and that just one layer of a compound film can react in a cycle, and mixes freely. It also assumes that H and a co-reactant's own species don't crowd the precursor's, though in DFT's layers they do. Many windows rest on that, so a note gives rev-vdW-DF2's value with shared crowding where it differs. Each cycle has its own list of steps, whose choice can change a carbon-bearing precursor's growth hundreds of times, and decide whether there is any. A full layer can jam, since a step's products need their whole size in it, which can give a false lack of growth. Growth can be very sensitive to those sizes: making one residue 7% smaller cut one cycle's a hundredfold, and giving fragments that differ only in H their own sizes, in place of one, moved some onsets by over 200 K, in several functionals alike. Growth counts as the film's where it's near its composition, the precursor doesn't go on depositing with its residues, and no one foreign solid stays favoured, with over one atom a nm² of its foreign elements on the face, through all the doses (in unlimited growth, the precursor's) of the last cycle, or of most of the last ones where they swing. One usually is after some dose, so a real film may be impure. Growth doesn't count as self-limited where a longer dose of the precursor, or of a co-reactant with Al or Zn, was found to raise the deposit steeply, to several layers. All four functionals put every checked deposition from a halide, a carbonyl or RuO4 too far uphill, by about half of its enthalpy's mean size, so a lack of growth, or etching, may be false even where they agree. This model missed our pass mark against published processes (70% of each outcome right, and temperatures within 50 K, better than guessing their median and 75% in order). So did an earlier version, whose cases guided its changes. It ran at its own doses, on flat faces, and is fitted to no case, but wasn't built blind to any. Growth counted, self-limited or not, at any temperature that the paper tried, unless one foreign solid stayed favoured. The figures are rev-vdW-DF2's. Its new cases are too few for a pass. Of 6 processes that grew the metal, it grew it in 3, but all of those are just old cases with one more dose. In 6 that grew an oxide or a nitride, it grew no metal, but nothing else either. For 7 precursors, its temperatures of decomposition were a mean 219 K from the published ones (42% of the absolute temperature; +162 K with its sign), or 120 K (23%; +40 K) if their carbon can become graphite, against 85 K for guessing their median. Many of the published ones are only upper bounds, and one is disputed. On the old cases, which are no test of the changes, it grew the metal in 19 of the 24 that did (RPBE in 4, and rev-vdW-DF2 in 2 if every adsorbate crowds every other), and wrongly in 3 of the 11 that didn't. It was off by 78 K (16%; +58 K) in 18 lowest reported temperatures of growth, against 47 K for guessing, and by 267 K (50%; +255 K) in 8 of decomposition, or 126 K (24%; +37 K) with graphite, against 86 K. Temperatures outside 50 to 650 °C count as those ends, and without graphite 9 of the 15 precursors didn't decompose below 650 °C. Most of the processes that grew the metal burn the ligands of Ru, Rh or Ir, and none confirms the model's growth from a chloride, or of a silicide or an aluminide. The model also missed our pass mark on published processes for Co, Cu, Ni, Pt, W and four nitrides, with no silicide or aluminide among them. They were listed beforehand, but the model was then changed after runs on closely related cycles, and a few weren't calculated. In rev-vdW-DF2 it grew the metal in 13 of 15 that did (7 if every adsorbate crowds every other, and 4 in RPBE), though two of those were only a Cu precursor's own decomposition. The count stayed at 13 until more of nitrogen's steps were added, which made it 14, but that came after these results had been seen, so the gain is no test. It grew the metal in just 2 of 12 more that had been set aside as poorer tests. It grew a conducting nitride in 2 of 10 that did, and only from 450 °C. Of 28 that gave an oxide, another nitride or nothing, it wrongly grew the conductor in 11 (4 with that crowding), and nothing in 14. With O₂ or O₃ as the only co-reactant, all 12 processes of Co, Cu, Ni and W really gave oxides, but it gave the metal in 7. It was off by a mean 122 K (23% of the absolute temperature; +89 K with its sign) in 11 lowest reported temperatures of growth, most of all on the nitrides, against 79 K for guessing their median. In 11 temperatures of decomposition, many only bounds and none on Cu or Ni, it was off by 264 K (51%; +264 K), or 135 K (26%; +84 K) with graphite, against 66 K. Those figures count as 650 °C the 2 that didn't grow below that, and the 7 that didn't decompose (1 with graphite)."], "members": [{"member": "Al(C2H5)3", "note": "The precursor's carbon has no sink in the model's main runs, so any that stays shuts the face, and limits the growth by assumption. A lack of deposition by the precursor alone, or a window's upper end, is therefore no sign that it's stable. In the other limit, if its carbon can also become graphite with no barrier, which may be too easy, the precursor alone first goes on depositing at 500 °C in rev-vdW-DF2."}, {"member": "Al(CH3)2Cl and then H2", "note": "The cycles already deposit from 473 K in rev-vdW-DF2 (solid AlN), 548 K in r²SCAN+rVV10 (solid AlN) and 448 K in optB88-vdW (solid AlN), and only the favouring of that solid keeps this from counting. How much of it would form wasn't calculated. At 375 °C rev-vdW-DF2 favours solid C after Co(tmeda)Cl2, by 1.11 eV an atom; and C after Al(CH3)2Cl, by 1.17 eV an atom. The model keeps such atoms on top, for another dose to remove, so a real film may be less pure, or that solid. The precursor's carbon has no sink in the model's main runs, so any that stays shuts the face, and limits the growth by assumption. A lack of deposition by the precursor alone, or a window's upper end, is therefore no sign that it's stable. In the other limit, if its carbon can also become graphite with no barrier, which may be too easy, the precursor alone first goes on depositing at 500 °C in rev-vdW-DF2.", "rev-vdW-DF2": 598.0, "optB88-vdW": 598.0}, {"member": "Al(CH3)3", "note": "The precursor's carbon has no sink in the model's main runs, so any that stays shuts the face, and limits the growth by assumption. A lack of deposition by the precursor alone, or a window's upper end, is therefore no sign that it's stable. In the other limit, if its carbon can also become graphite with no barrier, which may be too easy, the precursor alone first goes on depositing at 500 °C in rev-vdW-DF2."}, {"member": "Al(CH3)3 and then H2", "note": "The cycles already deposit from 473 K in rev-vdW-DF2 (solid AlN), 598 K in r²SCAN+rVV10 (solid AlN) and 448 K in optB88-vdW (solid AlN), and only the favouring of that solid keeps this from counting. How much of it would form wasn't calculated. The precursor's carbon has no sink in the model's main runs, so any that stays shuts the face, and limits the growth by assumption. A lack of deposition by the precursor alone, or a window's upper end, is therefore no sign that it's stable. In the other limit, if its carbon can also become graphite with no barrier, which may be too easy, the precursor alone first goes on depositing at 500 °C in rev-vdW-DF2. In rev-vdW-DF2 at 350 to 400 °C a dose converts or removes nearly all of the main solid in the one layer within reach, so with a deeper reach it might go on.", "optB88-vdW": 598.0}, {"member": "Al(CH3CH(CH2)CH3)3", "note": "The precursor's carbon has no sink in the model's main runs, so any that stays shuts the face, and limits the growth by assumption. A lack of deposition by the precursor alone, or a window's upper end, is therefore no sign that it's stable. In the other limit, if its carbon can also become graphite with no barrier, which may be too easy, the precursor alone first goes on depositing at 500 °C in rev-vdW-DF2."}, {"member": "Al(N(CH3)2)3 and then H2", "note": "With shared crowding, none. How much of it would form wasn't calculated. The precursor's carbon has no sink in the model's main runs, so any that stays shuts the face, and limits the growth by assumption. A lack of deposition by the precursor alone, or a window's upper end, is therefore no sign that it's stable. In the other limit, if its carbon can also become graphite with no barrier, which may be too easy, the precursor alone first goes on depositing at 500 °C in rev-vdW-DF2. At 325 °C in r²SCAN+rVV10, where no growth is given, Co starts to deposit within 200 more cycles, though perhaps not as the pure film. A functional was run so long at one temperature at most, so growth may start late at others too.", "rev-vdW-DF2": 648.0, "optB88-vdW": 623.0}, {"member": "AlCl3 and then H2", "note": "The precursor's carbon has no sink in the model's main runs, so any that stays shuts the face, and limits the growth by assumption. A lack of deposition by the precursor alone, or a window's upper end, is therefore no sign that it's stable. In the other limit, if its carbon can also become graphite with no barrier, which may be too easy, the precursor alone first goes on depositing at 500 °C in rev-vdW-DF2."}, {"member": "AlH(CH3)2", "note": "The precursor's carbon has no sink in the model's main runs, so any that stays shuts the face, and limits the growth by assumption. A lack of deposition by the precursor alone, or a window's upper end, is therefore no sign that it's stable. In the other limit, if its carbon can also become graphite with no barrier, which may be too easy, the precursor alone first goes on depositing at 500 °C in rev-vdW-DF2."}, {"member": "AlH3(N(CH3)3)", "note": "The precursor's carbon has no sink in the model's main runs, so any that stays shuts the face, and limits the growth by assumption. A lack of deposition by the precursor alone, or a window's upper end, is therefore no sign that it's stable. In the other limit, if its carbon can also become graphite with no barrier, which may be too easy, the precursor alone first goes on depositing at 500 °C in rev-vdW-DF2."}, {"member": "AlI3 and then H2", "note": "The cycles already deposit from 748 K in r²SCAN+rVV10 (solid AlN), and only the favouring of that solid keeps this from counting. How much of it would form wasn't calculated. At 400 °C rev-vdW-DF2 favours solid C after Co(tmeda)Cl2, by 1.11 eV an atom; and C after AlI3, by 1.11 eV an atom. The model keeps such atoms on top, for another dose to remove, so a real film may be less pure, or that solid. The precursor's carbon has no sink in the model's main runs, so any that stays shuts the face, and limits the growth by assumption. A lack of deposition by the precursor alone, or a window's upper end, is therefore no sign that it's stable. In the other limit, if its carbon can also become graphite with no barrier, which may be too easy, the precursor alone first goes on depositing at 500 °C in rev-vdW-DF2. At 150 °C in optB88-vdW, where no growth is given, Co starts to deposit within 200 more cycles, though perhaps not as the pure film. A functional was run so long at one temperature at most, so growth may start late at others too.", "rev-vdW-DF2": 648.0, "optB88-vdW": 698.0}]}, {"quantity": "the width of the film's window of self-limited growth up to 400 °C, in K (25 for each temperature in it)", "methods_and_checks": ["Our own mean-field simulations of thermal ALD on one face of the film, every 25 °C from 50 to 650 °C, with rate constants from plane-wave DFT: rev-vdW-DF2's structures and vibrations, and each functional's single points. The model has only the film's own surface and buries free carbon only where a quantity says so, so it can miss the decomposition that ends a real window. It assumes that by-products never return, so that an uphill cycle can run, that a dose of Si or B limits itself, and that just one layer of a compound film can react in a cycle, and mixes freely. It also assumes that H and a co-reactant's own species don't crowd the precursor's, though in DFT's layers they do. Many windows rest on that, so a note gives rev-vdW-DF2's value with shared crowding where it differs. Each cycle has its own list of steps, whose choice can change a carbon-bearing precursor's growth hundreds of times, and decide whether there is any. A full layer can jam, since a step's products need their whole size in it, which can give a false lack of growth. Growth can be very sensitive to those sizes: making one residue 7% smaller cut one cycle's a hundredfold, and giving fragments that differ only in H their own sizes, in place of one, moved some onsets by over 200 K, in several functionals alike. Growth counts as the film's where it's near its composition, the precursor doesn't go on depositing with its residues, and no one foreign solid stays favoured, with over one atom a nm² of its foreign elements on the face, through all the doses (in unlimited growth, the precursor's) of the last cycle, or of most of the last ones where they swing. One usually is after some dose, so a real film may be impure. Growth doesn't count as self-limited where a longer dose of the precursor, or of a co-reactant with Al or Zn, was found to raise the deposit steeply, to several layers. All four functionals put every checked deposition from a halide, a carbonyl or RuO4 too far uphill, by about half of its enthalpy's mean size, so a lack of growth, or etching, may be false even where they agree. This model missed our pass mark against published processes (70% of each outcome right, and temperatures within 50 K, better than guessing their median and 75% in order). So did an earlier version, whose cases guided its changes. It ran at its own doses, on flat faces, and is fitted to no case, but wasn't built blind to any. Growth counted, self-limited or not, at any temperature that the paper tried, unless one foreign solid stayed favoured. The figures are rev-vdW-DF2's. Its new cases are too few for a pass. Of 6 processes that grew the metal, it grew it in 3, but all of those are just old cases with one more dose. In 6 that grew an oxide or a nitride, it grew no metal, but nothing else either. For 7 precursors, its temperatures of decomposition were a mean 219 K from the published ones (42% of the absolute temperature; +162 K with its sign), or 120 K (23%; +40 K) if their carbon can become graphite, against 85 K for guessing their median. Many of the published ones are only upper bounds, and one is disputed. On the old cases, which are no test of the changes, it grew the metal in 19 of the 24 that did (RPBE in 4, and rev-vdW-DF2 in 2 if every adsorbate crowds every other), and wrongly in 3 of the 11 that didn't. It was off by 78 K (16%; +58 K) in 18 lowest reported temperatures of growth, against 47 K for guessing, and by 267 K (50%; +255 K) in 8 of decomposition, or 126 K (24%; +37 K) with graphite, against 86 K. Temperatures outside 50 to 650 °C count as those ends, and without graphite 9 of the 15 precursors didn't decompose below 650 °C. Most of the processes that grew the metal burn the ligands of Ru, Rh or Ir, and none confirms the model's growth from a chloride, or of a silicide or an aluminide. The model also missed our pass mark on published processes for Co, Cu, Ni, Pt, W and four nitrides, with no silicide or aluminide among them. They were listed beforehand, but the model was then changed after runs on closely related cycles, and a few weren't calculated. In rev-vdW-DF2 it grew the metal in 13 of 15 that did (7 if every adsorbate crowds every other, and 4 in RPBE), though two of those were only a Cu precursor's own decomposition. The count stayed at 13 until more of nitrogen's steps were added, which made it 14, but that came after these results had been seen, so the gain is no test. It grew the metal in just 2 of 12 more that had been set aside as poorer tests. It grew a conducting nitride in 2 of 10 that did, and only from 450 °C. Of 28 that gave an oxide, another nitride or nothing, it wrongly grew the conductor in 11 (4 with that crowding), and nothing in 14. With O₂ or O₃ as the only co-reactant, all 12 processes of Co, Cu, Ni and W really gave oxides, but it gave the metal in 7. It was off by a mean 122 K (23% of the absolute temperature; +89 K with its sign) in 11 lowest reported temperatures of growth, most of all on the nitrides, against 79 K for guessing their median. In 11 temperatures of decomposition, many only bounds and none on Cu or Ni, it was off by 264 K (51%; +264 K), or 135 K (26%; +84 K) with graphite, against 66 K. Those figures count as 650 °C the 2 that didn't grow below that, and the 7 that didn't decompose (1 with graphite)."], "members": [{"member": "Al(C2H5)3", "note": "The precursor's carbon has no sink in the model's main runs, so any that stays shuts the face, and limits the growth by assumption. A lack of deposition by the precursor alone, or a window's upper end, is therefore no sign that it's stable. In the other limit, if its carbon can also become graphite with no barrier, which may be too easy, the precursor alone first goes on depositing at 500 °C in rev-vdW-DF2.", "rev-vdW-DF2": 0.0, "r²SCAN+rVV10": 0.0, "optB88-vdW": 0.0, "RPBE": 0.0}, {"member": "Al(CH3)2Cl and then H2", "note": "With shared crowding, 75 K. At 375 °C rev-vdW-DF2 favours solid C after Co(tmeda)Cl2, by 1.11 eV an atom; and C after Al(CH3)2Cl, by 1.17 eV an atom. The model keeps such atoms on top, for another dose to remove, so a real film may be less pure, or that solid. The precursor's carbon has no sink in the model's main runs, so any that stays shuts the face, and limits the growth by assumption. A lack of deposition by the precursor alone, or a window's upper end, is therefore no sign that it's stable. In the other limit, if its carbon can also become graphite with no barrier, which may be too easy, the precursor alone first goes on depositing at 500 °C in rev-vdW-DF2.", "RPBE": 0.0}, {"member": "Al(CH3)3", "note": "The precursor's carbon has no sink in the model's main runs, so any that stays shuts the face, and limits the growth by assumption. A lack of deposition by the precursor alone, or a window's upper end, is therefore no sign that it's stable. In the other limit, if its carbon can also become graphite with no barrier, which may be too easy, the precursor alone first goes on depositing at 500 °C in rev-vdW-DF2.", "rev-vdW-DF2": 0.0, "r²SCAN+rVV10": 0.0, "optB88-vdW": 0.0, "RPBE": 0.0}, {"member": "Al(CH3)3 and then H2", "note": "The precursor's carbon has no sink in the model's main runs, so any that stays shuts the face, and limits the growth by assumption. A lack of deposition by the precursor alone, or a window's upper end, is therefore no sign that it's stable. In the other limit, if its carbon can also become graphite with no barrier, which may be too easy, the precursor alone first goes on depositing at 500 °C in rev-vdW-DF2. In rev-vdW-DF2 at 350 to 400 °C a dose converts or removes nearly all of the main solid in the one layer within reach, so with a deeper reach it might go on.", "rev-vdW-DF2": 0.0, "r²SCAN+rVV10": 0.0, "optB88-vdW": 0.0, "RPBE": 0.0}, {"member": "Al(CH3CH(CH2)CH3)3", "note": "The precursor's carbon has no sink in the model's main runs, so any that stays shuts the face, and limits the growth by assumption. A lack of deposition by the precursor alone, or a window's upper end, is therefore no sign that it's stable. In the other limit, if its carbon can also become graphite with no barrier, which may be too easy, the precursor alone first goes on depositing at 500 °C in rev-vdW-DF2.", "rev-vdW-DF2": 0.0, "r²SCAN+rVV10": 0.0, "optB88-vdW": 0.0, "RPBE": 0.0}, {"member": "Al(N(CH3)2)3 and then H2", "note": "The precursor's carbon has no sink in the model's main runs, so any that stays shuts the face, and limits the growth by assumption. A lack of deposition by the precursor alone, or a window's upper end, is therefore no sign that it's stable. In the other limit, if its carbon can also become graphite with no barrier, which may be too easy, the precursor alone first goes on depositing at 500 °C in rev-vdW-DF2. At 325 °C in r²SCAN+rVV10, where no growth is given, Co starts to deposit within 200 more cycles, though perhaps not as the pure film. A functional was run so long at one temperature at most, so growth may start late at others too.", "rev-vdW-DF2": 0.0, "r²SCAN+rVV10": 0.0, "RPBE": 0.0}, {"member": "AlCl3 and then H2", "note": "The precursor's carbon has no sink in the model's main runs, so any that stays shuts the face, and limits the growth by assumption. A lack of deposition by the precursor alone, or a window's upper end, is therefore no sign that it's stable. In the other limit, if its carbon can also become graphite with no barrier, which may be too easy, the precursor alone first goes on depositing at 500 °C in rev-vdW-DF2.", "rev-vdW-DF2": 0.0, "r²SCAN+rVV10": 0.0, "optB88-vdW": 0.0, "RPBE": 0.0}, {"member": "AlH(CH3)2", "note": "The precursor's carbon has no sink in the model's main runs, so any that stays shuts the face, and limits the growth by assumption. A lack of deposition by the precursor alone, or a window's upper end, is therefore no sign that it's stable. In the other limit, if its carbon can also become graphite with no barrier, which may be too easy, the precursor alone first goes on depositing at 500 °C in rev-vdW-DF2.", "rev-vdW-DF2": 0.0, "r²SCAN+rVV10": 0.0, "optB88-vdW": 0.0, "RPBE": 0.0}, {"member": "AlH3(N(CH3)3)", "note": "The precursor's carbon has no sink in the model's main runs, so any that stays shuts the face, and limits the growth by assumption. A lack of deposition by the precursor alone, or a window's upper end, is therefore no sign that it's stable. In the other limit, if its carbon can also become graphite with no barrier, which may be too easy, the precursor alone first goes on depositing at 500 °C in rev-vdW-DF2.", "rev-vdW-DF2": 0.0, "r²SCAN+rVV10": 0.0, "optB88-vdW": 0.0, "RPBE": 0.0}, {"member": "AlI3 and then H2", "note": "At 400 °C rev-vdW-DF2 favours solid C after Co(tmeda)Cl2, by 1.11 eV an atom; and C after AlI3, by 1.11 eV an atom. The model keeps such atoms on top, for another dose to remove, so a real film may be less pure, or that solid. The precursor's carbon has no sink in the model's main runs, so any that stays shuts the face, and limits the growth by assumption. A lack of deposition by the precursor alone, or a window's upper end, is therefore no sign that it's stable. In the other limit, if its carbon can also become graphite with no barrier, which may be too easy, the precursor alone first goes on depositing at 500 °C in rev-vdW-DF2. At 150 °C in optB88-vdW, where no growth is given, Co starts to deposit within 200 more cycles, though perhaps not as the pure film. A functional was run so long at one temperature at most, so growth may start late at others too.", "r²SCAN+rVV10": 0.0, "optB88-vdW": 0.0, "RPBE": 0.0}]}]}